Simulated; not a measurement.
{"material": "Pbca HfO₂(001) on I4/mmm SrO₂(001)", "family": "junctions of semiconductors and insulators", "design": {"substrate": "SrO2", "film": "HfO2 Pbca", "fit": 1}, "method": "One abrupt interface between two stoichiometric slabs in vacuum, at 0 K, with the film strained to the substrate. Indices are on the axes of each space group's standard setting. Each crystal was relaxed beforehand in r²SCAN+rVV10 in VASP. The learned potential PET-MAD ranked its faces and endings, and with D3 chose the arrangement, and but for magnetic metals and some other magnets set the film's thinning and inner displacements and each slab's far face, which DFT holds as they are. r²SCAN+rVV10 in our DFT code (PAW, 480 eV, dipole correction) relaxed up to 6 Å on each side of the interface, and the same atoms of each slab alone, for up to three pairs of endings. The values are those of the pair with the highest work of separation less the cost of its two cuts, which is the potential's less what the bare slabs gain in DFT. Band edges are those of the unstrained bulk crystals in HSE06, plus any spin–orbit shift from r²SCAN in VASP, lined up by the atoms' potentials in each slab's middle, and followed to the interface along any field there.", "check_against_measurements": {"summary": "The valence offsets were compared with published measurements on 103 pairs, whatever face was measured, and the conduction offsets on 40, many of them derived from measured gaps. They were 0.91 and 0.93 eV off (root mean square). Half of the valence offsets were within 0.38 eV, but 19 missed by over 1 eV, and the worst by 3.9 eV. Sorted afterwards, those with a face that is said to be made neutral by a partly filled plane, or with a warning of a field, did no better than predicting no change, and those with a gap of over 6 eV were about 1.2 eV off. The work and the dipole are unchecked. About a fifth of the library was added after this comparison: most of its magnets, ordered alloys and semimetals, every crystal of over 24 atoms, and those with Pr, Nd or a noble gas.", "properties": {"valence offset": {"bar": "missed, with a mean error in a change of 0.92 eV, against a bar of 0.35 and 1.76 for predicting no change", "least_change_taken_as_resolved": "0.95 eV"}, "conduction offset": {"bar": "missed, with a mean error in a change of 0.70 eV, against a bar of 0.35 and 1.42 for predicting no change", "least_change_taken_as_resolved": "0.95 eV"}}}, "known_limit": "Our DFT code often warns that a k-mesh, which is shifted off Γ, lacks the crystal's symmetry. For 107 bulk crystals with that warning, the HSE06 gaps were within 0.1 eV of VASP's. Its effect on the slabs is untested.", "warnings": ["Nothing tests how far the two crystals would react in time, or whether this interface could be grown. Other faces, endings or oxygen contents can give very different values."], "caution": "Some of these results are doubtful; see the notes after them.", "substrate": {"formula": "SrO2", "space_group": "I4/mmm", "lattice_lengths_A": [3.532, 3.532, 6.64], "face": "(001)", "cells_in_the_ending": 1, "outer_planes_before_relaxing": "O, Sr at 0.7 Å, O at 1.5 Å", "on_the_relaxed_bare_face": "each element's outermost atom lies at a depth of 0.0 Å for O and 0.8 Å for Sr", "hse06_gap_eV": 4.7, "r2scan_rvv10_gap_without_spin_orbit_coupling_eV": 3.46, "spin_orbit_coupling_included": true, "bare_ionisation_energy_eV": 5.97, "bare_electron_affinity_eV": 1.27}, "film": {"formula": "HfO2", "space_group": "Pbca", "lattice_lengths_A": [5.037, 9.968, 5.214], "face": "(001)", "cells_in_the_ending": 1, "outer_planes_before_relaxing": "O₂, O₂ at 0.6 Å, Hf₂ at 1.1 Å, Hf₂ at 1.4 Å (the cut goes through a plane of O₄, and leaves it partly filled, with O₂)", "on_the_relaxed_bare_face": "each element's outermost atom lies at a depth of 0.0 Å for O and 1.0 Å for Hf", "note": "The lattice lengths are the unstrained crystal's, and the bare levels the strained film's.", "hse06_gap_eV": 6.01, "r2scan_rvv10_gap_without_spin_orbit_coupling_eV": 4.88, "spin_orbit_coupling_included": true, "bare_ionisation_energy_eV": 9.2, "bare_electron_affinity_eV": 3.19}, "fit": "1 cell of HfO₂(001) on 4 of SrO₂(001), with [100] along [110], in 49.9 Å² and 156 atoms; the film is strained by +0.2% and −0.8% in the plane and +0.3% along its normal", "values": {"valence_offset_eV": -0.25, "conduction_offset_eV": 1.05, "work_of_separation_J_per_m2": 1.41, "shortest_distance_across_A": 2.19, "interface_dipole_eV": 2.97, "alignment": "straddling (type I), with the lower conduction edge in SrO₂ and the higher valence edge in SrO₂"}, "standard_errors": {}, "definitions": {"valence_offset_eV": "The film's valence edge less the substrate's.", "conduction_offset_eV": "The film's conduction edge less the substrate's.", "work_of_separation_J_per_m2": "The energy to part the interface into two relaxed slabs, with the film still strained.", "shortest_distance_across_A": "The shortest distance between an atom of the substrate and one of the film.", "interface_dipole_eV": "How far joining raises the film's levels against the substrate's, from where a common vacuum level puts them."}, "search": ["the learned potential PET-MAD, with D3's dispersion, relaxed 32 placings, and has a work of separation of 1.33 J/m² for this one", "SrO₂ ends, before relaxing and in one cell of its face, in O, Sr at 0.7 Å, O at 1.5 Å", "HfO₂ ends, before relaxing and in one cell of its face, in O₂, O₂ at 0.6 Å, Hf₂ at 1.1 Å, Hf₂ at 1.4 Å (the cut goes through a plane of O₄, and leaves it partly filled, with O₂)"], "other_endings": [], "bonding": "shortest distance across 2.19 Å (Hf–O, the film's atom first); contacts within 1.17 times their covalent radii and 0.7 Å of both atoms' shortest: Hf–O 8.0 per nm² at 2.19–2.44 Å, O–Sr 12.0 per nm² at 2.38–2.62 Å", "structure": {"cell_A": [[3.532, 3.532, 0.0], [-7.063, 7.063, 0.0], [0.0, 0.0, 50.4]], "symbols": "O Sr O O Sr O O Sr O O Sr O O Sr O O Sr O O Sr O O Sr O O Sr O O Sr O O Sr O O Sr O O Sr O O Sr O O Sr O O Sr O O Sr O O Sr O O Sr O O Sr O O Sr O O Sr O O Sr O O Sr O O O O O Hf Hf Hf Hf O O O O O O O O Hf Hf Hf Hf O O O O O O O O Hf Hf Hf Hf O O O O O O O O Hf Hf Hf Hf O O O O O O O O Hf Hf Hf Hf O O O O O O O O Hf Hf Hf Hf O O O O O O O O Hf Hf Hf Hf O O O O", "substrate_atoms": 72, "positions_from_the_learned_potential_A": [[-0.0, 7.06, 6.56], [-1.77, 5.29, 7.36], [-0.0, 7.06, 8.07], [-1.78, 5.3, 9.92], [-0.0, 7.06, 10.67], [-1.77, 5.3, 11.41], [-3.53, 3.53, 13.23], [-1.77, 5.3, 13.98], [-3.53, 3.53, 14.73], [-1.77, 5.3, 16.55], [-3.53, 3.53, 17.3], [-1.77, 5.3, 18.05], [-3.53, 3.53, 19.87], [-1.75, 5.31, 20.51], [-3.48, 3.56, 21.35], [-1.67, 5.47, 23.9], [-3.41, 3.67, 23.8], [-1.19, 5.93, 25.25], [-3.54, 7.06, 6.56], [-1.77, 8.82, 7.36], [-3.53, 7.06, 8.07], [-1.78, 8.83, 9.92], [-3.54, 7.06, 10.67], [-1.77, 8.83, 11.41], [-3.53, 7.06, 13.23], [-1.77, 8.83, 13.98], [-3.53, 7.06, 14.73], [-1.77, 8.83, 16.55], [-3.53, 7.06, 17.3], [-1.77, 8.83, 18.05], [-3.53, 7.06, 19.87], [-5.29, 5.29, 20.67], [-3.52, 7.06, 21.38], [-1.91, 8.77, 23.23], [-3.49, 7.21, 24.31], [-4.94, 5.32, 24.65], [-3.54, 10.59, 6.56], [-5.3, 8.82, 7.36], [-3.53, 10.59, 8.07], [1.76, 1.77, 9.92], [3.53, 3.53, 10.67], [1.77, 1.77, 11.41], [0.0, 0.0, 13.23], [1.77, 1.77, 13.98], [0.0, 0.0, 14.73], [1.77, 1.77, 16.55], [0.0, 0.0, 17.3], [1.77, 1.77, 18.05], [0.0, 0.0, 19.87], [-5.31, 8.81, 20.51], [-3.55, 10.55, 21.35], [1.6, 1.67, 23.9], [3.4, 3.41, 23.8], [1.13, 1.19, 25.25], [-0.0, 3.52, 6.56], [1.76, 5.29, 7.36], [-0.0, 3.53, 8.07], [1.76, 5.3, 9.92], [-0.0, 3.53, 10.67], [1.77, 5.3, 11.41], [0.0, 3.53, 13.23], [-1.77, 1.77, 13.98], [0.0, 3.53, 14.73], [-1.77, 1.77, 16.55], [0.0, 3.53, 17.3], [-1.77, 1.77, 18.05], [0.0, 3.53, 19.87], [1.77, 5.29, 20.67], [0.01, 3.53, 21.38], [-1.7, 1.91, 23.23], [-0.14, 3.49, 24.31], [1.75, 4.95, 24.65], [-1.92, 3.83, 43.84], [-3.83, 8.98, 43.84], [-0.21, 1.52, 43.57], [-1.52, 7.27, 43.57], [-1.94, 5.49, 42.81], [1.58, 1.94, 42.81], [-1.79, 2.2, 42.63], [-2.2, 8.86, 42.63], [-3.75, 6.08, 42.23], [0.99, 3.76, 42.23], [-2.06, 3.94, 41.32], [-3.94, 9.13, 41.33], [-0.27, 5.7, 41.5], [-5.7, 7.34, 41.5], [-1.88, 7.8, 40.86], [-0.73, 1.89, 40.86], [-0.22, 3.88, 40.35], [-3.88, 7.29, 40.35], [-3.64, 3.7, 39.96], [3.37, 3.64, 39.97], [1.41, 3.05, 39.47], [-3.05, 5.66, 39.47], [-0.02, 5.39, 38.92], [-5.39, 7.09, 38.92], [-1.75, 3.59, 38.75], [-3.59, 8.81, 38.75], [-0.38, 1.22, 38.17], [-1.22, 7.45, 38.17], [-1.88, 5.46, 37.7], [1.61, 1.88, 37.7], [1.47, 5.55, 37.34], [-5.55, 5.59, 37.34], [-3.56, 6.25, 36.87], [0.81, 3.56, 36.87], [-2.14, 3.89, 36.27], [-3.89, 9.2, 36.27], [-0.38, 5.66, 36.15], [-5.66, 7.44, 36.15], [-1.79, 8.02, 35.56], [-0.96, 1.79, 35.55], [-0.29, 3.79, 35.09], [-3.78, 7.36, 35.09], [-3.65, 3.69, 34.72], [3.38, 3.65, 34.72], [1.38, 2.99, 34.26], [-2.98, 5.69, 34.26], [-0.03, 5.35, 33.66], [-5.35, 7.1, 33.66], [-1.8, 3.59, 33.54], [-3.58, 8.87, 33.54], [-0.38, 1.22, 32.94], [-1.22, 7.45, 32.94], [-1.88, 5.46, 32.47], [1.61, 1.88, 32.48], [1.47, 5.55, 32.11], [-5.55, 5.59, 32.11], [-3.56, 6.25, 31.64], [0.81, 3.56, 31.64], [-2.17, 3.89, 31.06], [-3.89, 9.23, 31.06], [-0.38, 5.64, 30.9], [-5.64, 7.44, 30.9], [-1.81, 7.99, 30.34], [-0.93, 1.81, 30.33], [-0.3, 3.78, 29.85], [-3.78, 7.36, 29.84], [-0.15, 7.19, 29.47], [-0.13, 0.15, 29.47], [1.42, 3.07, 29.02], [-3.07, 5.64, 29.02], [-0.11, 5.35, 28.35], [-5.35, 7.18, 28.35], [-1.83, 3.54, 28.42], [-3.54, 8.9, 28.42], [-0.32, 1.27, 27.61], [-1.27, 7.38, 27.61], [-2.03, 5.34, 27.18], [1.72, 2.03, 27.18], [1.48, 5.51, 26.95], [-5.51, 5.59, 26.95], [-3.66, 6.26, 26.5], [0.8, 3.66, 26.51], [-2.18, 3.7, 25.95], [-3.7, 9.24, 25.95]], "relaxed_positions_A": [[-0.0, 7.06, 6.56], [-1.77, 5.29, 7.36], [-0.0, 7.06, 8.07], [-1.78, 5.3, 9.92], [-0.0, 7.06, 10.67], [-1.77, 5.3, 11.41], [-3.53, 3.53, 13.23], [-1.77, 5.3, 13.98], [-3.53, 3.53, 14.73], [-1.77, 5.3, 16.55], [-3.53, 3.53, 17.3], [-1.77, 5.3, 18.05], [-3.53, 3.53, 19.87], [-1.75, 5.32, 20.53], [-3.48, 3.57, 21.35], [-1.68, 5.45, 23.87], [-3.42, 3.65, 23.8], [-1.23, 5.94, 25.22], [-3.54, 7.06, 6.56], [-1.77, 8.82, 7.36], [-3.53, 7.06, 8.07], [-1.78, 8.83, 9.92], [-3.54, 7.06, 10.67], [-1.77, 8.83, 11.41], [-3.53, 7.06, 13.23], [-1.77, 8.83, 13.98], [-3.53, 7.06, 14.73], [-1.77, 8.83, 16.55], [-3.53, 7.06, 17.3], [-1.77, 8.83, 18.05], [-3.53, 7.06, 19.87], [-5.29, 5.29, 20.7], [-3.53, 7.06, 21.37], [-1.91, 8.74, 23.2], [-3.48, 7.21, 24.33], [-4.96, 5.33, 24.61], [-3.54, 10.59, 6.56], [-5.3, 8.82, 7.36], [-3.53, 10.59, 8.07], [1.76, 1.77, 9.92], [3.53, 3.53, 10.67], [1.77, 1.77, 11.41], [0.0, 0.0, 13.23], [1.77, 1.77, 13.98], [0.0, 0.0, 14.73], [1.77, 1.77, 16.55], [0.0, 0.0, 17.3], [1.77, 1.77, 18.05], [0.0, 0.0, 19.87], [-5.32, 8.81, 20.53], [-3.57, 10.55, 21.35], [1.62, 1.68, 23.87], [3.41, 3.42, 23.8], [1.12, 1.24, 25.22], [-0.0, 3.52, 6.56], [1.76, 5.29, 7.36], [-0.0, 3.53, 8.07], [1.76, 5.3, 9.92], [-0.0, 3.53, 10.67], [1.77, 5.3, 11.41], [0.0, 3.53, 13.23], [-1.77, 1.77, 13.98], [0.0, 3.53, 14.73], [-1.77, 1.77, 16.55], [0.0, 3.53, 17.3], [-1.77, 1.77, 18.05], [0.0, 3.53, 19.87], [1.77, 5.29, 20.7], [0.01, 3.54, 21.37], [-1.68, 1.91, 23.2], [-0.14, 3.49, 24.33], [1.73, 4.96, 24.61], [-1.93, 3.84, 43.83], [-3.83, 8.99, 43.83], [-0.22, 1.53, 43.56], [-1.53, 7.28, 43.57], [-1.94, 5.5, 42.8], [1.57, 1.95, 42.81], [-1.8, 2.21, 42.63], [-2.21, 8.87, 42.63], [-3.76, 6.08, 42.22], [0.98, 3.76, 42.22], [-2.07, 3.95, 41.32], [-3.95, 9.14, 41.32], [-0.28, 5.71, 41.5], [-5.71, 7.35, 41.5], [-1.89, 7.81, 40.86], [-0.74, 1.89, 40.86], [-0.23, 3.89, 40.35], [-3.88, 7.29, 40.35], [-3.65, 3.7, 39.96], [3.37, 3.65, 39.96], [1.41, 3.06, 39.47], [-3.05, 5.66, 39.47], [-0.03, 5.4, 38.92], [-5.39, 7.1, 38.92], [-1.76, 3.6, 38.75], [-3.6, 8.82, 38.75], [-0.39, 1.23, 38.17], [-1.22, 7.46, 38.17], [-1.89, 5.46, 37.7], [1.6, 1.89, 37.7], [1.46, 5.56, 37.33], [-5.56, 5.6, 37.33], [-3.57, 6.26, 36.87], [0.8, 3.57, 36.87], [-2.15, 3.9, 36.27], [-3.9, 9.21, 36.27], [-0.39, 5.67, 36.15], [-5.66, 7.45, 36.15], [-1.8, 8.03, 35.55], [-0.97, 1.8, 35.55], [-0.3, 3.79, 35.09], [-3.79, 7.37, 35.09], [-3.66, 3.7, 34.72], [3.37, 3.66, 34.72], [1.38, 3.0, 34.26], [-2.99, 5.69, 34.26], [-0.04, 5.36, 33.66], [-5.36, 7.11, 33.66], [-1.81, 3.59, 33.54], [-3.59, 8.87, 33.54], [-0.39, 1.23, 32.94], [-1.22, 7.46, 32.94], [-1.89, 5.46, 32.47], [1.6, 1.89, 32.47], [1.46, 5.56, 32.11], [-5.56, 5.6, 32.11], [-3.57, 6.26, 31.64], [0.8, 3.57, 31.64], [-2.18, 3.9, 31.06], [-3.9, 9.25, 31.06], [-0.39, 5.65, 30.9], [-5.64, 7.45, 30.9], [-1.81, 8.01, 30.32], [-0.94, 1.81, 30.32], [-0.3, 3.79, 29.84], [-3.79, 7.37, 29.84], [-0.16, 7.19, 29.48], [-0.13, 0.16, 29.48], [1.42, 3.08, 29.01], [-3.08, 5.65, 29.01], [-0.12, 5.36, 28.35], [-5.35, 7.19, 28.35], [-1.84, 3.54, 28.42], [-3.54, 8.9, 28.42], [-0.31, 1.28, 27.6], [-1.28, 7.38, 27.6], [-2.04, 5.34, 27.18], [1.72, 2.04, 27.18], [1.48, 5.52, 26.97], [-5.51, 5.59, 26.97], [-3.68, 6.26, 26.5], [0.81, 3.68, 26.5], [-2.19, 3.69, 25.95], [-3.69, 9.26, 25.95]], "largest_force_eV_per_A": 0.028}, "notes_on_the_results": {"warnings": ["HfO₂'s bare levels, and so the dipole, are those of its partly filled plane, and may be far from a real surface's. So may the line-up, where the crystals hardly bond."]}, "run_times": ["structure search with the learned potential PET-MAD and D3 (156 atoms): 278 s on 16 vCPUs (Intel Xeon).", "r²SCAN+rVV10 potentials and edges of a bulk crystal in our DFT code, 2 runs (3 to 24 atoms): 7 to 12 s each on 16 vCPUs (Intel Xeon).", "HSE06 band edges of a bulk crystal in our DFT code (3 atoms): 8 s on 16 vCPUs (Intel Xeon).", "HSE06 band edges of a bulk crystal in our DFT code (24 atoms): 25 s on 60 vCPUs (AMD EPYC).", "r²SCAN+rVV10 relaxation of a slab in our DFT code, 3 runs (72 to 156 atoms): 94 to 967 s each on 16 vCPUs (Intel Xeon).", "r²SCAN+rVV10 single point of a slab in our DFT code, 3 runs (72 to 156 atoms): 30 to 252 s each on 16 vCPUs (Intel Xeon)."]}